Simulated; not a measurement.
{"material": "Fd-3m LaRh₂(110) on F-43m NbRuSb(110)", "family": "metals on semiconductors and insulators", "design": {"substrate": "NbRuSb", "film": "LaRh2", "fit": 1}, "method": "One abrupt interface between two stoichiometric slabs in vacuum, at 0 K, with the film strained to the substrate. Indices are on the axes of each space group's standard setting. Each crystal was relaxed beforehand in r²SCAN+rVV10 in VASP. The learned potential PET-MAD ranked its faces and endings, and with D3 chose the arrangement, and but for magnetic metals and some other magnets set the film's thinning and inner displacements and each slab's far face, which DFT holds as they are. r²SCAN+rVV10 in our DFT code (PAW, 480 eV, dipole correction) relaxed up to 6 Å on each side of the interface, and the same atoms of each slab alone, for up to three pairs of endings. The values are those of the pair with the highest work of separation less the cost of its two cuts, which is the potential's less what the bare slabs gain in DFT. Band edges are those of the unstrained bulk crystals in HSE06, plus any spin–orbit shift from r²SCAN in VASP, lined up by the atoms' potentials in each slab's middle, and followed to the interface along any field there.", "check_against_measurements": {"summary": "The barriers were compared with published measurements on 249 pairs, whatever face was measured and with a pair's two barriers related by its measured gap, and were 0.45 eV off for electrons and 0.53 for holes (root mean square), with the largest misses on wide gaps. Their differences between two substrates under one metal beat predicting none, though for electrons only narrowly without the gaps of over 5 eV, but those between two metals on one substrate didn't: they were 0.44 eV off against 0.38, though 70% of those measured at 0.2 eV or more had the right sign. The works were compared with those of 62 pairs, mostly from liquid drops on ceramics or glass and then raised by 28% (the median by which the solid metals' calculated surface energies exceed their liquids' measured surface tensions), and were 0.76 J/m² too high on average, most of all on nitrides, SiC and diamond, and their differences were worse than predicting none (1.04 against 0.54 J/m²). The dipole is unchecked. Where two metals' barriers were calculated to differ by 0.65 eV or more, the measured difference was typically a third of that, so a ranking of metals is the calculation's, and may not hold in real contacts. The 25 electron barriers that were calculated at 0.6 eV or less, with 1.5 eV or more for holes, were 0.5 eV too low on average. About a fifth of the library was added after this comparison: most of its magnets, ordered alloys and semimetals, every crystal of over 24 atoms, and those with Pr, Nd or a noble gas. Eleven electron barriers with those metals, seven of them Cr's, were then 0.77 eV off, or 0.43 without Cr on BN, which was 2.2 eV too low. Three more were stopped unfinished.", "properties": {"electron barrier": {"bar": "missed, with an error in a change of substrate of 0.63 eV, against a bar of 0.40 and 1.31 for predicting no change", "least_change_taken_as_resolved": "0.65 eV"}, "hole barrier": {"bar": "missed, with an error in a change of substrate of 0.80 eV, against a bar of 0.40 and 1.71 for predicting no change", "least_change_taken_as_resolved": "0.8 eV"}}, "failed": {"a barrier's change between two metals on one substrate": "an error of 0.44 eV, against a bar of 0.40 and 0.38 for predicting no change", "work of separation": "an error in a change of 1.04 J/m², against a bar of 0.45 and 0.54 for predicting no change"}}, "known_limit": "Against measurements of liquid metals on crystals with a gap, this method's works of separation did worse than predicting no change. They are those of ideal, clean faces, and can be many times the measured ones, above all on diamond, SiC and nitrides. Our DFT code often warns that a k-mesh, which is shifted off Γ, lacks the crystal's symmetry. For 107 bulk crystals with that warning, the HSE06 gaps were within 0.1 eV of VASP's. Its effect on the slabs is untested.", "warnings": ["Nothing tests how far the two crystals would react in time, or whether this interface could be grown. Other faces, endings or oxygen contents can give very different values."], "caution": "Some of these results are doubtful; see the notes after them.", "substrate": {"formula": "NbRuSb", "space_group": "F-43m", "lattice_lengths_A": [6.15, 6.15, 6.15], "face": "(110)", "cells_in_the_ending": 1, "outer_planes_before_relaxing": "NbRuSb, NbRuSb at 2.2 Å", "on_the_relaxed_bare_face": "each element's outermost atom lies at a depth of 0.0 Å for Sb, 0.4 Å for Nb and 0.4 Å for Ru", "hse06_gap_eV": 0.99, "r2scan_rvv10_gap_without_spin_orbit_coupling_eV": 0.56, "spin_orbit_coupling_included": true, "bare_ionisation_energy_eV": 4.67, "bare_electron_affinity_eV": 3.68}, "film": {"formula": "LaRh2", "space_group": "Fd-3m", "lattice_lengths_A": [7.628, 7.628, 7.628], "face": "(110)", "cells_in_the_ending": 1, "outer_planes_before_relaxing": "Rh₂, La₂Rh₂ at 1.3 Å, Rh₂ at 2.7 Å", "on_the_relaxed_bare_face": "each element's outermost atom lies at a depth of 0.0 Å for Rh and 0.8 Å for La", "note": "The lattice lengths are the unstrained crystal's, and the bare levels the strained film's.", "bare_work_function_eV": 3.86}, "fit": "2 cells of LaRh₂(110) on 3 of NbRuSb(110), with [001] along [1-1-2], in 80.2 Å² and 159 atoms; the film is strained by −1.3% and −1.3% in the plane and +1.4% along its normal", "values": {"electron_barrier_eV": 0.48, "hole_barrier_eV": 0.51, "work_of_separation_J_per_m2": 3.17, "shortest_distance_across_A": 2.48, "interface_dipole_eV": -0.3}, "standard_errors": {}, "definitions": {"electron_barrier_eV": "The substrate's conduction edge less the Fermi level.", "hole_barrier_eV": "The Fermi level less the substrate's valence edge.", "work_of_separation_J_per_m2": "The energy to part the interface into two relaxed slabs, with the film still strained.", "shortest_distance_across_A": "The shortest distance between an atom of the substrate and one of the film.", "interface_dipole_eV": "How far joining raises the film's levels against the substrate's, from where a common vacuum level puts them."}, "search": ["the learned potential PET-MAD, with D3's dispersion, relaxed 32 placings of 3 pairs of endings, and has a work of separation of 3.17 J/m² for this one", "NbRuSb ends, before relaxing and in one cell of its face, in NbRuSb, NbRuSb at 2.2 Å", "LaRh₂ ends, before relaxing and in one cell of its face, in Rh₂, La₂Rh₂ at 1.3 Å, Rh₂ at 2.7 Å"], "other_endings": ["in the same DFT with LaRh₂ ending in Rh, La₂Rh₂ at 1.3 Å, Rh₂ at 2.7 Å (the cut goes through a plane of Rh₂, and leaves it partly filled, with Rh), which ranks 0.28 J/m² behind: electron barrier 0.52 eV, hole barrier 0.47 eV, dipole −0.55 eV and work of separation 2.87 J/m², with a bare work function of 3.65 eV for LaRh₂ and Rh–Nb nearest across (its joined cell's furthest atom, of Rh, moved 0.76 Å; less sure, for states deep in a bare slab's gap)", "in the same DFT with LaRh₂ ending in La₂Rh₂, Rh₂ at 1.3 Å, La₂Rh₂ at 2.7 Å, which ranks 0.47 J/m² behind: electron barrier 0.43 eV, hole barrier 0.56 eV, dipole −1.16 eV and work of separation 2.69 J/m², with a bare work function of 2.95 eV for LaRh₂ and Rh–Nb nearest across (its joined cell's furthest atom, of Sb, moved 0.59 Å; less sure, for states deep in a bare slab's gap)"], "bonding": "shortest distance across 2.48 Å (Rh–Ru, the film's atom first); contacts within 1.17 times their covalent radii and 0.7 Å of both atoms' shortest: Rh–Ru 8.7 per nm² at 2.48–2.93 Å, Rh–Sb 10.0 per nm² at 2.57–3.28 Å, Rh–Nb 10.0 per nm² at 2.59–3.36 Å, La–Nb 2.5 per nm² at 3.17–3.40 Å, La–Ru 2.5 per nm² at 3.24–3.37 Å, La–Sb 2.5 per nm² at 3.27–3.33 Å", "structure": {"cell_A": [[4.349, 6.15, 0.0], [-8.697, 6.15, 0.0], [0.0, 0.0, 50.4]], "symbols": "Nb Ru Sb Nb Ru Sb Nb Ru Sb Nb Ru Sb Nb Ru Sb Nb Ru Sb Nb Ru Sb Nb Ru Sb Nb Ru Sb Nb Ru Sb Nb Ru Sb Nb Ru Sb Nb Ru Sb Nb Ru Sb Nb Ru Sb Nb Ru Sb Nb Ru Sb Nb Ru Sb Nb Ru Sb Nb Ru Sb Nb Ru Sb Nb Ru Sb Nb Ru Sb Nb Ru Sb Nb Ru Sb Nb Ru Sb Nb Ru Sb Nb Ru Sb Nb Ru Sb Nb Ru Sb Nb Ru Sb Nb Ru Sb Nb Ru Sb La La Rh Rh Rh Rh La La Rh Rh Rh Rh La La Rh Rh Rh Rh La La Rh Rh Rh Rh La La Rh Rh Rh Rh La La Rh Rh Rh Rh La La Rh Rh Rh Rh La La Rh Rh Rh Rh La La Rh Rh Rh Rh La La Rh Rh Rh Rh", "substrate_atoms": 99, "positions_from_the_learned_potential_A": [[-0.0, 6.2, 7.65], [-2.17, 7.69, 7.67], [-4.35, 9.34, 7.36], [-2.17, 9.21, 9.61], [-4.35, 4.67, 9.67], [-2.17, 6.14, 9.74], [-4.35, 6.16, 11.88], [-2.18, 7.69, 11.88], [-4.35, 3.08, 11.83], [-2.17, 9.22, 14.02], [-4.35, 10.76, 14.02], [-2.17, 6.15, 14.02], [-4.35, 6.15, 16.2], [-2.17, 7.69, 16.2], [-4.35, 9.22, 16.2], [-2.17, 9.22, 18.37], [-4.35, 10.76, 18.37], [-2.17, 6.15, 18.37], [-4.35, 6.15, 20.55], [-2.17, 7.69, 20.55], [-4.35, 9.22, 20.55], [-2.17, 9.22, 22.72], [-4.35, 10.76, 22.72], [-2.17, 6.15, 22.72], [-4.34, 6.14, 24.88], [-2.18, 7.69, 24.88], [-4.34, 9.21, 24.87], [-2.2, 9.23, 27.08], [-4.38, 10.76, 27.02], [-2.19, 6.16, 27.05], [-4.4, 6.09, 29.21], [-2.24, 7.74, 29.17], [-4.48, 9.27, 29.17], [-4.35, 6.2, 7.65], [-6.52, 7.69, 7.67], [-0.0, 3.19, 7.36], [-6.52, 9.21, 9.61], [-4.35, 10.82, 9.67], [-6.52, 6.14, 9.74], [0.0, 0.01, 11.88], [-6.52, 7.69, 11.88], [-4.35, 9.23, 11.83], [-6.52, 9.22, 14.02], [0.0, 4.61, 14.02], [-6.52, 6.15, 14.02], [0.0, 0.0, 16.2], [-6.52, 7.69, 16.2], [-0.0, 3.07, 16.2], [2.17, 3.07, 18.37], [0.0, 4.61, 18.37], [-6.52, 6.15, 18.37], [0.0, 0.0, 20.55], [-6.52, 7.69, 20.55], [0.0, 3.07, 20.55], [2.17, 3.07, 22.72], [0.0, 4.61, 22.72], [-6.52, 6.15, 22.72], [4.33, 6.15, 24.88], [-6.53, 7.7, 24.86], [-0.01, 3.08, 24.88], [2.16, 3.07, 27.01], [0.03, 4.67, 27.01], [-6.54, 6.11, 26.97], [-8.52, 6.18, 29.34], [-6.54, 7.56, 29.11], [0.0, 3.24, 29.22], [-0.0, 0.06, 7.65], [-2.17, 1.54, 7.67], [-4.35, 3.19, 7.36], [-2.17, 3.06, 9.61], [0.0, 4.67, 9.67], [2.17, 6.14, 9.74], [0.0, 6.16, 11.88], [-2.18, 1.54, 11.88], [-0.0, 3.08, 11.83], [-2.17, 3.07, 14.02], [-4.35, 4.61, 14.02], [2.17, 6.15, 14.02], [-0.0, 6.15, 16.2], [2.17, 7.69, 16.2], [-4.35, 3.07, 16.2], [-2.17, 3.07, 18.37], [-4.35, 4.61, 18.37], [2.17, 6.15, 18.37], [-0.0, 6.15, 20.55], [2.17, 7.69, 20.55], [0.0, 9.22, 20.55], [-2.17, 3.07, 22.72], [-4.35, 4.61, 22.72], [2.17, 6.15, 22.72], [0.02, 6.16, 24.89], [-2.17, 1.54, 24.9], [-0.0, 9.22, 24.9], [-2.15, 3.1, 27.09], [-4.35, 4.6, 27.08], [2.23, 6.21, 27.14], [-0.05, 6.25, 29.15], [-2.06, 1.7, 29.23], [-4.34, 3.14, 29.33], [-0.67, 7.97, 43.04], [-4.29, 7.46, 43.01], [-6.8, 6.17, 42.82], [-4.65, 4.59, 42.83], [-2.49, 10.01, 41.61], [-2.49, 5.4, 41.61], [-5.19, 6.19, 40.15], [-4.14, 3.07, 40.16], [-2.48, 7.71, 40.32], [-4.66, 9.24, 40.32], [-2.47, 5.43, 38.88], [-2.51, 9.99, 38.88], [-0.85, 7.72, 37.5], [-4.13, 7.7, 37.5], [-6.84, 6.17, 37.5], [-4.66, 4.63, 37.5], [-2.49, 10.02, 36.13], [-2.49, 5.4, 36.13], [-5.17, 6.18, 34.71], [-4.16, 3.1, 34.74], [-2.48, 7.71, 34.71], [-4.66, 9.23, 34.76], [-2.58, 5.28, 33.38], [-2.35, 10.16, 33.34], [-0.84, 7.79, 32.06], [-4.12, 7.65, 31.99], [-6.66, 6.46, 31.69], [-4.57, 4.75, 31.57], [-2.55, 10.25, 30.56], [-2.12, 5.36, 30.6], [-5.02, 11.05, 43.04], [0.06, 4.39, 43.01], [-2.45, 3.09, 42.82], [-0.3, 1.52, 42.83], [1.86, 6.94, 41.61], [-6.84, 8.48, 41.61], [-0.85, 3.12, 40.15], [-8.49, 6.15, 40.16], [1.87, 4.63, 40.32], [-0.32, 6.16, 40.32], [-6.82, 8.5, 38.88], [1.84, 6.91, 38.88], [-5.2, 10.79, 37.5], [0.22, 4.62, 37.5], [-2.49, 3.1, 37.5], [-0.32, 1.55, 37.5], [1.86, 6.94, 36.13], [-6.84, 8.48, 36.13], [-0.94, 3.02, 34.85], [-8.41, 6.21, 34.85], [1.86, 4.63, 34.81], [-0.32, 6.17, 34.8], [-6.95, 8.4, 33.5], [1.91, 6.99, 33.48], [-4.95, 10.86, 32.26], [-0.03, 4.51, 32.27], [-2.64, 2.87, 31.72], [-0.39, 1.44, 31.65], [1.72, 6.08, 30.96], [1.94, 3.05, 31.0]], "relaxed_positions_A": [[0.0, 6.2, 7.65], [-2.17, 7.69, 7.67], [-4.35, 9.34, 7.36], [-2.17, 9.21, 9.61], [-4.35, 4.67, 9.67], [-2.17, 6.14, 9.74], [-4.35, 6.16, 11.88], [-2.18, 7.69, 11.88], [-4.35, 3.08, 11.83], [-2.17, 9.22, 14.02], [-4.35, 10.76, 14.02], [-2.17, 6.15, 14.02], [-4.35, 6.15, 16.2], [-2.17, 7.69, 16.2], [-4.35, 9.22, 16.2], [-2.17, 9.22, 18.37], [-4.35, 10.76, 18.37], [-2.17, 6.15, 18.37], [-4.35, 6.15, 20.55], [-2.17, 7.69, 20.55], [-4.35, 9.22, 20.55], [-2.17, 9.22, 22.72], [-4.35, 10.76, 22.72], [-2.17, 6.15, 22.72], [-4.34, 6.14, 24.88], [-2.18, 7.69, 24.89], [-4.34, 9.22, 24.88], [-2.19, 9.22, 27.1], [-4.36, 10.75, 27.04], [-2.2, 6.15, 27.05], [-4.41, 6.07, 29.27], [-2.23, 7.72, 29.19], [-4.48, 9.23, 29.18], [-4.35, 6.2, 7.65], [-6.52, 7.69, 7.67], [-0.0, 3.19, 7.36], [-6.52, 9.21, 9.61], [-4.35, 10.82, 9.67], [-6.52, 6.14, 9.74], [0.0, 0.01, 11.88], [-6.52, 7.69, 11.88], [-4.35, 9.23, 11.83], [-6.52, 9.22, 14.02], [0.0, 4.61, 14.02], [-6.52, 6.15, 14.02], [0.0, 0.0, 16.2], [-6.52, 7.69, 16.2], [0.0, 3.07, 16.2], [2.17, 3.07, 18.37], [0.0, 4.61, 18.37], [-6.52, 6.15, 18.37], [0.0, 0.0, 20.55], [-6.52, 7.69, 20.55], [0.0, 3.07, 20.55], [2.17, 3.07, 22.72], [0.0, 4.61, 22.72], [-6.52, 6.15, 22.72], [4.33, 6.15, 24.89], [-6.53, 7.7, 24.87], [-0.01, 3.08, 24.89], [2.16, 3.07, 27.01], [0.02, 4.67, 27.04], [-6.53, 6.11, 26.98], [-8.5, 6.14, 29.37], [-6.57, 7.58, 29.12], [0.01, 3.2, 29.22], [0.0, 0.06, 7.65], [-2.17, 1.54, 7.67], [-4.35, 3.19, 7.36], [-2.17, 3.06, 9.61], [0.0, 4.67, 9.67], [2.17, 6.14, 9.74], [0.0, 6.16, 11.88], [-2.18, 1.54, 11.88], [0.0, 3.08, 11.83], [-2.17, 3.07, 14.02], [-4.35, 4.61, 14.02], [2.17, 6.15, 14.02], [0.0, 6.15, 16.2], [2.17, 7.69, 16.2], [-4.35, 3.07, 16.2], [-2.17, 3.07, 18.37], [-4.35, 4.61, 18.37], [2.17, 6.15, 18.37], [0.0, 6.15, 20.55], [2.17, 7.69, 20.55], [0.0, 9.22, 20.55], [-2.17, 3.07, 22.72], [-4.35, 4.61, 22.72], [2.17, 6.15, 22.72], [0.01, 6.16, 24.9], [-2.18, 1.54, 24.91], [-0.01, 9.23, 24.91], [-2.16, 3.08, 27.1], [-4.36, 4.6, 27.11], [2.23, 6.19, 27.14], [-0.05, 6.22, 29.17], [-2.08, 1.66, 29.27], [-4.34, 3.1, 29.31], [-0.64, 7.95, 43.08], [-4.27, 7.44, 43.05], [-6.78, 6.15, 42.86], [-4.63, 4.57, 42.87], [-2.46, 9.99, 41.65], [-2.47, 5.38, 41.66], [-5.17, 6.17, 40.19], [-4.11, 3.05, 40.2], [-2.46, 7.69, 40.36], [-4.64, 9.22, 40.37], [-2.45, 5.41, 38.92], [-2.49, 9.97, 38.92], [-0.83, 7.7, 37.54], [-4.11, 7.68, 37.54], [-6.81, 6.16, 37.54], [-4.64, 4.61, 37.54], [-2.47, 10.0, 36.17], [-2.47, 5.38, 36.18], [-5.16, 6.15, 34.75], [-4.13, 3.08, 34.77], [-2.47, 7.7, 34.76], [-4.64, 9.22, 34.81], [-2.57, 5.28, 33.4], [-2.33, 10.14, 33.37], [-0.82, 7.76, 32.1], [-4.06, 7.61, 32.02], [-6.64, 6.39, 31.76], [-4.58, 4.65, 31.57], [-2.57, 10.18, 30.62], [-2.13, 5.28, 30.59], [-4.99, 11.03, 43.08], [0.08, 4.37, 43.05], [-2.43, 3.07, 42.86], [-0.28, 1.5, 42.87], [1.88, 6.92, 41.65], [-6.82, 8.46, 41.66], [-0.82, 3.1, 40.19], [-8.46, 6.13, 40.2], [1.89, 4.62, 40.36], [-0.29, 6.15, 40.37], [-6.8, 8.48, 38.92], [1.86, 6.9, 38.92], [-5.18, 10.78, 37.54], [0.24, 4.6, 37.54], [-2.46, 3.08, 37.54], [-0.29, 1.53, 37.54], [1.88, 6.92, 36.17], [-6.82, 8.46, 36.18], [-0.93, 3.02, 34.9], [-8.39, 6.2, 34.86], [1.86, 4.61, 34.85], [-0.3, 6.17, 34.83], [-6.93, 8.37, 33.56], [1.95, 6.96, 33.53], [-4.97, 10.81, 32.31], [-0.04, 4.47, 32.3], [-2.61, 2.84, 31.72], [-0.37, 1.41, 31.63], [1.74, 6.03, 31.03], [1.92, 2.93, 31.08]], "largest_force_eV_per_A": 0.049}, "notes_on_the_results": {"warnings": ["Alone, the slab of NbRuSb has states deep in its gap, as a face that isn't fully reconstructed does. Its bare levels, the dipole and the work may therefore be far from a real surface's, and so may the line-up where the crystals hardly bond."]}, "run_times": ["structure search with the learned potential PET-MAD and D3 (159 atoms): 405 s on 16 vCPUs (AMD EPYC).", "r²SCAN+rVV10 potentials and edges of a bulk crystal in our DFT code (3 atoms): 7 s on 16 vCPUs (Intel Xeon).", "HSE06 band edges of a bulk crystal in our DFT code (3 atoms): 9 s on 16 vCPUs (AMD EPYC).", "r²SCAN+rVV10 relaxation of a slab in our DFT code, 7 runs (60 to 159 atoms): 65 to 1,296 s each on 16 vCPUs (Intel Xeon).", "r²SCAN+rVV10 single point of a slab in our DFT code, 3 runs (159 atoms): 289 to 389 s each on 60 vCPUs (Intel Xeon).", "r²SCAN+rVV10 single point of a slab in our DFT code, 4 runs (60 to 99 atoms): 89 to 133 s each on 16 vCPUs (Intel Xeon)."]}